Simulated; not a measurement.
{"formula": "Ba3PoO6", "space_group": "P2_1/c", "property": "effective masses", "method": {"name": "r²SCAN without spin–orbit coupling or phonons, as the bare bands' conductivity masses, averaged over each edge's carriers at 300 K", "program": "The DFT code and BoltzTraP2 26.3.1"}, "notes": ["A carrier's mass is the harmonic mean over directions.", "The distance to the next band is the least at one k-point, among the states within 0.1 eV of the edge.", "Coordinates of k are in the reciprocal axes of the conventional cell.", "The remaining notes are on the crystal's structure and ground state.", "Nearly all the compounds of Po from which the hull is built are copies of like elements' compounds, so a missing competing phase is likelier than usual."], "caution": "Some of these results are doubtful; see the notes after them.", "values": {"electron_mass_mₑ": 0.74, "electron_masses_by_direction_mₑ": {"at 14° from the normal to the ab plane": 0.71, "along b": 0.72, "at 14° from a": 0.81}, "electron_density_of_states_mass_mₑ": 0.73, "effective_density_of_conduction_states_at_300_K_per_cm3": 1.6e+19, "conduction_bottom_at": "Γ", "distance_to_the_next_conduction_band_eV": 0.18, "hole_mass_mₑ": 5.5, "hole_masses_by_direction_mₑ": {"along b": 4.0, "at 10° from the normal to the ab plane": 5.8, "at 10° from a": 8.1}, "hole_density_of_states_mass_mₑ": 9.6, "effective_density_of_valence_states_at_300_K_per_cm3": 7.5e+20, "valence_top_at": "zone-boundary point k = (0, 0.5, 0.5)", "distance_to_the_next_valence_band_eV": 0.0}, "structure": {"cell": {"a": 6.291, "b": 6.415, "c": 10.896, "beta": 124.69}, "sites": [["Ba", "2a", 0, 0, 0], ["Ba", "4e", 0.2604, 0.0377, 0.7491], ["Po", "2d", 0.5, 0, 0.5], ["O", "4e", 0.1888, 0.0396, 0.2824], ["O", "4e", 0.2831, 0.684, 0.0432], ["O", "4e", 0.3825, 0.2413, 0.0591]], "relaxed_in": "r²SCAN", "starting_structure": "a guess, made by putting other elements into another crystal's structure, with its cell estimated from like compounds, by learned potentials and a fit to DFT's volumes"}, "ground_state": {"method": "r²SCAN", "program": "dft", "energy_above_hull_meV_per_atom": 0, "magnetic_order": "none"}, "notes_on_the_results": {"notes": ["Two bands meet at the valence top, to within 5 meV.", "The remaining notes are on the crystal's structure and ground state.", "An estimate puts this formula's other structure higher. It rests on a stored DFT result in the DFT code's r²SCAN+rVV10, shifted by a fit to the scale of the DFT code's r²SCAN. Only the shift depends on a structure that a learned potential relaxed.", "Spin–orbit coupling narrows the gap in r²SCAN little, if at all. In our tests on such compounds of Pb, Bi or Po, that gap was typically 20 to 30% narrower than HSE06's, which may itself be too wide."], "on_the_method": {"known_error": "We have no test on bands as narrow as its holes', whose masses depend strongly on the functional, and whose real carriers often hop as small polarons, while in our tests the electrons' masses of 12 semiconductors were 8% off HSE06's."}}, "run_times": {"this_property": ["r²SCAN single point with band energies, 5 runs (20 atoms, 24 k-points): from 15 s (bands at 48 k-points) to 67 s (bands at 320 k-points) on 16 vCPUs (Intel Xeon), summing to 4.2 min.", "BoltzTraP2, band interpolation and Boltzmann transport (20 atoms, 8 bands, 556 irreducible k-points): 7 s on 4 vCPUs (AMD EPYC).", "Together these used 68 vCPU-minutes."]}}